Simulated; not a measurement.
{"subject": "Diffusion of Re along the coincidence interface of Mo(001) with TiN(001)", "series": ["Solutes and the host's own atoms diffusing along the coincidence interface of Mo(001) with TiN(001), in which the moving element changes", "Diffusion of Re along interfaces of Mo (bcc), in which the liner or cap changes"], "method": "Plane-wave PAW r²SCAN, at a cutoff of 510 eV, with no spin–orbit coupling, zero-point energy, tunnelling or entropy. The periodic cell has 146 sites and one defect, 8.9 Å from its images. Its size is fixed, as are the atoms at its second interface, 15.0 Å away through the Mo and 8.6 Å on the other side. The perfect crystal's cell has 128 sites, and meshes that are about as dense. A learned potential proposed the defect's forms and the hops between them, some of several atoms at once, from 4.5 Å into the Mo, where heights are negative, to 1.0 Å beyond the interface. The guest wasn't tried on the sites of the TiN or inside that, where it may lie lower. An optimiser of ours then relaxed on r²SCAN's forces the forms that might be lowest, and the forms and saddles of the lowest routes, aiming at 0.03 eV/Å, on 5 k-points and with a Gaussian smearing of 0.25 eV. Those runs had no spin. It passed by those of the host's hops that the potential, corrected by the case's DFT results, put about 0.3 eV or more under their route's top. For some lesser hop it found only a path that stays under the route's top, and no saddle. Hops in which atoms pass from site to site in a ring round the cell were left out. Each relaxed hop was traced from end to end, in steps that move no atom by more than about 1 Å, so a short one may have no points but its ends and its top. No frequencies were calculated. Each energy is a single point on 33 k-points, with a search for lower electronic states, extrapolated from a smearing of 0.15 eV. There the program solves a few k-points and interpolates to the rest, and the search's trials take a coarser mesh. The other methods are such single points on r²SCAN's deciding structures, on 33 k-points, scaled to their own volume of Mo: PBEsol (480 eV, lengths × 0.9932) and RPBE (480 eV, lengths × 1.008). Lengths, charges and moments are r²SCAN's. A route is a chain of hops that carries Re on without end, at least partly along the named direction, and its migration barrier is its highest point over that defect's lowest form. A guest and its vacancy or extra atom travel together, within about half the cell's width, so routes on which they part are left out. Each activation energy counts from the lowest state in its own cell, so where the interface binds the mover it can have a higher one than the crystal and still carry more. An activation energy adds the cost of forming that defect from the lowest state of Re in the same cell, with the host's atoms taken from or given to the perfect crystal.", "known_errors": "In random cases without a gap, a second search, twice as hard and on another potential, changed the easiest direction's value by 0.03 eV on average (2% of the mean value), and by over 0.1 eV in 4 of 32, and the other direction's by 0.02 eV on average (1% of the mean value), and by over 0.1 eV in 3 of 32. In tests, mostly of metals' grain boundaries, a new search in a cell of about twice the area changed the easiest direction's value by 0.15 eV on average (8% of the mean value), and by over 0.1 eV in 7 of 12, and the other direction's by 0.13 eV on average (6% of the mean value), and by over 0.1 eV in 3 of 11. One ordered boundary or interface at 0 K isn't a real one, which is more disordered and has many routes.", "lab_check": "This sort missed its lab check, of activation energies along wires' interfaces. Differences between liners or caps were off by 0.39 eV, or 128% of their measured size. Real liners and caps are often amorphous, and ours are crystals.", "clean_interface": {"method": "r²SCAN", "surface_cells_of_wire_and_partner": [8, 9], "angle_between_their_shortest_lattice_vectors_deg": 45.0, "wire_strain_percent": 0, "partner_principal_strains_percent": [-0.7, -0.7], "wire_thickness_A": 15.0, "partner_thickness_A": 8.7, "wire_atoms_in_a_full_layer": 8, "wire_atoms_added_at_the_interface": 2, "wires_outer_layers": [{"atoms": 10, "spacing_from_the_partners_first_layer_A": 2.23}], "pairs_across_the_interface": {"Mo-N": {"shortest_A": 2.03, "within_2.7_A": {"pairs_per_nm2": 11.3, "mean_A": 2.19}}, "Mo-Ti": {"shortest_A": 2.56, "within_3.77_A": {"pairs_per_nm2": 46.6, "mean_A": 3.04}}}, "work_of_separation_J_m2": 2.38, "parted_face": "The faces keep the interface's own arrangement or number of atoms, so they aren't both perfect.", "work_of_adhesion_against_a_perfect_face_J_m2": 2.26, "work_of_parting_one_layer_within_the_wire_J_m2": 4.89, "found_by": "learned potentials' searches over translations and the number of the wire's atoms, with the lowest forms relaxed in r²SCAN. The orientation and termination were chosen, and the interface was kept sharp."}, "in_the_perfect_crystal": [{"defect": "Re on a site", "searched": {"PET-MAD": {"starts": 5, "forms": 1}, "r²SCAN": {"forms": 1}}, "forms": [{"form": "A", "Re": {"neighbours_A": {"Mo": [2.72, 2.72, 2.72, 2.72, 2.72, 2.73, 2.73, 2.73, 3.14, 3.14, 3.14, 3.14, 3.14, 3.14]}, "next_atom_beyond_those_A": 4.45, "Voronoi_volume_A3": 15.6, "from_the_nearest_Mo_site_A": 0.0, "Bader_charge_e": -0.83}, "over_the_lowest_form_eV": {"r²SCAN": 0.0}}], "lowest_form_over_the_lowest_state_of_Re_here_eV": {"r²SCAN": 0.0, "PBEsol": 0.0, "RPBE": 0.0}}, {"defect": "Re in place of Mo, with one Mo vacancy", "searched": {"PET-MAD": {"starts": 25, "forms": 7, "paths": 17}, "r²SCAN": {"forms": 2, "paths": 1}}, "forms": [{"form": "A", "Re": {"neighbours_A": {"Mo": [2.69, 2.69, 2.69, 2.69, 2.75, 2.75, 2.75, 2.75, 3.14, 3.14, 3.14, 3.14, 3.18]}, "next_atom_beyond_those_A": 4.4, "Voronoi_volume_A3": 15.8, "from_the_nearest_Mo_site_A": 0.04, "Bader_charge_e": -0.88}, "emptiest_Mo_site_before_it_was_emptied": {"neighbours_A": {"Mo": [2.73, 2.73, 2.73, 2.73, 2.73, 2.73, 2.73, 2.73, 3.15, 3.15, 3.15, 3.15, 3.15, 3.15]}, "next_atom_beyond_those_A": 4.46, "Voronoi_volume_A3": 15.6}, "nearest_atom_to_that_site_now_A": 2.7, "Re_to_that_A": 3.11, "over_the_lowest_form_eV": {"r²SCAN": 0.0}}, {"form": "B", "Re": {"neighbours_A": {"Mo": [2.69, 2.7, 2.7, 2.7, 2.72, 2.72, 2.72, 3.13, 3.13, 3.13, 3.14, 3.14, 3.14]}, "next_atom_beyond_those_A": 4.44, "Voronoi_volume_A3": 16.9, "from_the_nearest_Mo_site_A": 0.01, "Bader_charge_e": -0.75}, "emptiest_Mo_site_before_it_was_emptied": {"neighbours_A": {"Mo": [2.73, 2.73, 2.73, 2.73, 2.73, 2.73, 2.73, 2.73, 3.15, 3.15, 3.15, 3.15, 3.15, 3.15]}, "next_atom_beyond_those_A": 4.46, "Voronoi_volume_A3": 15.6}, "nearest_atom_to_that_site_now_A": 2.7, "Re_to_that_A": 2.74, "over_the_lowest_form_eV": {"r²SCAN": 0.05}}], "lowest_form_over_the_lowest_state_of_Re_here_eV": {"r²SCAN": 2.89, "PBEsol": 2.83, "RPBE": 2.61}, "main_hops": [{"hop": 1, "between_forms": ["B", "B"], "atoms_that_move_A": [["Re", 2.75]], "Re_at_the_top": {"neighbours_A": {"Mo": [2.65, 2.65, 2.65, 2.65, 2.65, 2.65]}, "next_atom_beyond_those_A": 3.36, "Voronoi_volume_A3": 19.0, "Bader_charge_e": -0.56}, "top_over_its_two_ends_eV": {"r²SCAN": [1.63, 1.63]}, "top_over_the_lowest_form_eV": {"r²SCAN": 1.68}}], "lowest_route_in_any_direction": {"hops_in_a_repeat": 5, "repeat_A": 2.74, "highest_hop": 1, "migration_barrier_eV": {"r²SCAN": 1.68, "PBEsol": 1.49, "RPBE": 1.44}}}, {"defect": "Re as an interstitial, or on a site beside an interstitial Mo atom", "not_calculated": "The learned potential put this defect's forms, and any routes that it found, over 1 eV above another's."}], "at_the_interface": [{"defect": "Re on a site", "searched": {"PET-MAD": {"starts": 29, "forms": 14}, "r²SCAN": {"forms": 1}}, "forms": [{"form": "A", "Re": {"height_A": -1.81, "neighbours_A": {"Ti": [2.48], "Mo": [2.61, 2.61, 2.61, 2.62, 2.74, 2.82, 2.82, 2.82, 2.83]}, "next_atom_beyond_those_A": 3.52, "Voronoi_volume_A3": 14.9, "from_the_nearest_Mo_site_A": 0.01, "Bader_charge_e": -0.98}, "over_the_lowest_form_eV": {"r²SCAN": 0.0}}], "lowest_form_over_the_lowest_state_of_Re_here_eV": {"r²SCAN": 0.0, "PBEsol": 0.0, "RPBE": 0.0}}, {"defect": "Re in place of Mo, with one Mo vacancy", "searched": {"PET-MAD": {"starts": 197, "forms": 208, "paths": 747}, "r²SCAN": {"forms": 40, "paths": 11, "further_tops_looked_at": 7}}, "forms": [{"form": "A", "Re": {"height_A": -1.74, "neighbours_A": {"Ti": [2.48], "Mo": [2.58, 2.58, 2.58, 2.59, 2.81, 2.85, 2.85, 2.86, 2.86]}, "next_atom_beyond_those_A": 3.45, "Voronoi_volume_A3": 15.1, "from_the_nearest_Mo_site_A": 0.09, "Bader_charge_e": -0.91}, "emptiest_Mo_site_before_it_was_emptied": {"height_A": -0.82, "neighbours_A": {"N": [2.04]}, "next_atom_beyond_those_A": 2.52, "Voronoi_volume_A3": 15.1}, "nearest_atom_to_that_site_now_A": 1.5, "Re_to_that_A": 4.73, "host_atoms_well_off_their_sites": 1, "over_the_lowest_form_eV": {"r²SCAN": 0.0}}, {"form": "B", "Re": {"height_A": -1.73, "neighbours_A": {"Ti": [2.48], "Mo": [2.58, 2.58, 2.59, 2.59, 2.82, 2.84, 2.85, 2.85, 2.86]}, "next_atom_beyond_those_A": 3.45, "Voronoi_volume_A3": 15.1, "from_the_nearest_Mo_site_A": 0.09, "Bader_charge_e": -0.91}, "emptiest_Mo_site_before_it_was_emptied": {"height_A": -0.82, "neighbours_A": {"N": [2.03]}, "next_atom_beyond_those_A": 2.51, "Voronoi_volume_A3": 15.1}, "nearest_atom_to_that_site_now_A": 1.46, "Re_to_that_A": 4.73, "host_atoms_well_off_their_sites": 1, "over_the_lowest_form_eV": {"r²SCAN": 0.04}}, {"form": "C", "Re": {"height_A": -1.44, "neighbours_A": {"Mo": [2.59, 2.61, 2.62, 2.69, 2.78, 2.88, 2.93, 3.07], "N": [2.66], "Ti": [2.74]}, "next_atom_beyond_those_A": 3.31, "Voronoi_volume_A3": 16.0, "from_the_nearest_Mo_site_A": 0.42, "Bader_charge_e": -0.72}, "emptiest_Mo_site_before_it_was_emptied": {"height_A": -0.82, "neighbours_A": {"N": [2.03]}, "next_atom_beyond_those_A": 2.51, "Voronoi_volume_A3": 15.1}, "nearest_atom_to_that_site_now_A": 1.63, "Re_to_that_A": 4.14, "host_atoms_well_off_their_sites": 1, "over_the_lowest_form_eV": {"r²SCAN": 0.76}}, {"form": "D", "Re": {"height_A": -0.84, "neighbours_A": {"N": [2.02]}, "next_atom_beyond_those_A": 2.48, "Voronoi_volume_A3": 16.7, "from_the_nearest_Mo_site_A": 0.04, "Bader_charge_e": -0.51}, "emptiest_Mo_site_before_it_was_emptied": {"height_A": -1.19, "neighbours_A": {"N": [2.32], "Mo": [2.6, 2.6, 2.67, 2.67, 2.86], "Ti": [2.77]}, "next_atom_beyond_those_A": 3.14, "Voronoi_volume_A3": 16.3}, "nearest_atom_to_that_site_now_A": 2.45, "Re_to_that_A": 2.62, "over_the_lowest_form_eV": {"r²SCAN": 1.45}}], "lowest_form_over_the_lowest_state_of_Re_here_eV": {"r²SCAN": 0.84, "PBEsol": 0.9, "RPBE": 0.7}, "main_hops": [{"hop": 1, "between_forms": ["one that isn't listed", "one that isn't listed"], "atoms_that_move_A": [["Re", 2.46], ["Mo", 1.56]], "Re_at_the_top": {"height_A": -1.0, "neighbours_A": {"N": [2.24], "Mo": [2.39, 2.74], "Ti": [2.62, 2.84]}, "next_atom_beyond_those_A": 2.95, "Voronoi_volume_A3": 17.6, "Bader_charge_e": -0.52}, "top_over_the_lowest_form_eV": {"r²SCAN": 2.36}}, {"hop": 2, "between_forms": ["C", "D"], "atoms_that_move_A": [["Re", 2.46], ["Mo", 1.58]], "Re_at_the_top": {"height_A": -1.0, "neighbours_A": {"N": [2.23], "Mo": [2.39, 2.74], "Ti": [2.61, 2.85]}, "next_atom_beyond_those_A": 2.95, "Voronoi_volume_A3": 17.6, "Bader_charge_e": -0.51}, "top_over_its_two_ends_eV": {"r²SCAN": [1.62, 0.92]}, "top_over_the_lowest_form_eV": {"r²SCAN": 2.38}}], "lowest_route_along_[010]": {"hops_in_a_repeat": 24, "repeat_A": {"[010]": 6.3, "[-100]": 6.3}, "highest_hop": 2, "migration_barrier_eV": {"r²SCAN": 2.38, "PBEsol": 2.22, "RPBE": 2.2}}, "lowest_route_along_[-100]": {"hops_in_a_repeat": 24, "repeat_A": {"[010]": 6.3, "[-100]": 6.3}, "highest_hop": 2, "migration_barrier_eV": {"r²SCAN": 2.38, "PBEsol": 2.22, "RPBE": 2.2}}}, {"defect": "Re as an interstitial, or on a site beside an interstitial Mo atom", "searched": {"PET-MAD": {"starts": 261, "forms": 187, "paths": 882}, "r²SCAN": {"forms": 27, "paths": 8, "further_tops_looked_at": 17}}, "forms": [{"form": "A", "Re": {"height_A": -1.94, "neighbours_A": {"Mo": [2.52, 2.52, 2.55, 2.6, 2.6, 2.61, 2.61, 2.75, 2.83], "Ti": [3.01]}, "next_atom_beyond_those_A": 3.7, "Voronoi_volume_A3": 13.9, "from_the_nearest_Mo_site_A": 0.22, "Bader_charge_e": -0.98}, "Mo_atom_farthest_off_a_site": {"height_A": -2.32, "neighbours_A": {"Mo": [2.48, 2.55, 2.56, 2.59, 2.72, 2.75, 2.8, 2.92]}, "next_atom_beyond_those_A": 3.16, "Voronoi_volume_A3": 15.8, "from_the_nearest_Mo_site_A": 1.59}, "Re_to_that_A": 4.23, "host_atoms_well_off_their_sites": 4, "over_the_lowest_form_eV": {"r²SCAN": 0.0}}, {"form": "B", "Re": {"height_A": -1.94, "neighbours_A": {"Mo": [2.52, 2.52, 2.55, 2.6, 2.6, 2.61, 2.61, 2.75, 2.83], "Ti": [3.01]}, "next_atom_beyond_those_A": 3.7, "Voronoi_volume_A3": 13.8, "from_the_nearest_Mo_site_A": 0.22, "Bader_charge_e": -0.98}, "Mo_atom_farthest_off_a_site": {"height_A": -2.32, "neighbours_A": {"Mo": [2.47, 2.55, 2.55, 2.59, 2.73, 2.75, 2.8, 2.92]}, "next_atom_beyond_those_A": 3.16, "Voronoi_volume_A3": 15.8, "from_the_nearest_Mo_site_A": 1.59}, "Re_to_that_A": 4.23, "host_atoms_well_off_their_sites": 4, "over_the_lowest_form_eV": {"r²SCAN": 0.0}}, {"form": "C", "Re": {"height_A": -1.97, "neighbours_A": {"Mo": [2.39, 2.46, 2.46, 2.58, 2.59, 2.72, 2.79, 2.84, 2.86], "Ti": [3.04]}, "next_atom_beyond_those_A": 3.72, "Voronoi_volume_A3": 13.9, "from_the_nearest_Mo_site_A": 1.35, "Bader_charge_e": -1.02}, "host_atoms_well_off_their_sites": 1, "over_the_lowest_form_eV": {"r²SCAN": 0.34}}, {"form": "D", "Re": {"height_A": -1.57, "neighbours_A": {"Mo": [2.45, 2.51, 2.56, 2.64, 2.76, 2.78, 2.97], "N": [2.87], "Ti": [3.01]}, "next_atom_beyond_those_A": 3.13, "Voronoi_volume_A3": 15.9, "from_the_nearest_Mo_site_A": 0.79, "Bader_charge_e": -0.69}, "Mo_atom_farthest_off_a_site": {"height_A": -0.69, "neighbours_A": {"N": [2.27, 2.51], "Ti": [2.46, 2.65], "Mo": [2.49, 2.59, 2.65], "Re": [2.51]}, "next_atom_beyond_those_A": 3.12, "Voronoi_volume_A3": 14.2, "from_the_nearest_Mo_site_A": 1.45}, "Re_to_that_A": 2.51, "host_atoms_well_off_their_sites": 2, "over_the_lowest_form_eV": {"r²SCAN": 1.76}}], "lowest_form_over_the_lowest_state_of_Re_here_eV": {"r²SCAN": 2.11, "PBEsol": 1.8, "RPBE": 1.83}, "main_hops": [{"hop": 1, "between_forms": ["C", "one that isn't listed"], "atoms_that_move_A": [["Re", 2.01], ["Mo", 1.72]], "Re_at_the_top": {"height_A": -1.13, "neighbours_A": {"Mo": [2.46, 2.47, 2.5, 2.63, 2.9, 2.98], "Ti": [2.55, 3.05], "N": [2.76, 3.05]}, "next_atom_beyond_those_A": 3.46, "Voronoi_volume_A3": 15.6, "Bader_charge_e": -0.76}, "top_over_the_lowest_form_eV": {"r²SCAN": 2.23}}, {"hop": 2, "between_forms": ["one that isn't listed", "one that isn't listed"], "atoms_that_move_A": [["Mo", 1.96], ["Re", 1.75], ["Mo", 1.62], ["Mo", 1.43], ["Mo", 0.8]], "Re_at_the_top": {"height_A": -1.87, "neighbours_A": {"Mo": [2.29, 2.41, 2.41]}, "next_atom_beyond_those_A": 2.69, "Voronoi_volume_A3": 14.9, "Bader_charge_e": -0.72}, "top_over_the_lowest_form_eV": {"r²SCAN": 2.27}}, {"hop": 3, "between_forms": ["C", "D"], "atoms_that_move_A": [["Re", 1.74], ["Mo", 1.7], ["Mo", 1.36]], "Re_at_the_top": {"height_A": -1.95, "neighbours_A": {"Mo": [2.34, 2.4, 2.43, 2.65, 2.69, 2.69, 2.93]}, "next_atom_beyond_those_A": 3.08, "Voronoi_volume_A3": 14.9, "Bader_charge_e": -0.72}, "top_over_its_two_ends_eV": {"r²SCAN": [2.0, 0.58]}, "top_over_the_lowest_form_eV": {"r²SCAN": 2.33}}], "lowest_route_along_[010]": {"hops_in_a_repeat": 34, "repeat_A": {"[010]": 6.3, "[-100]": 6.3}, "highest_hop": 3, "migration_barrier_eV": {"r²SCAN": 2.33, "PBEsol": 2.29, "RPBE": 2.2}}, "lowest_route_along_[-100]": {"hops_in_a_repeat": 34, "repeat_A": {"[010]": 6.3, "[-100]": 6.3}, "highest_hop": 3, "migration_barrier_eV": {"r²SCAN": 2.33, "PBEsol": 2.29, "RPBE": 2.2}}}], "result": {"in the perfect crystal": {"carried_in_r²SCAN_by": "Re in place of Mo, with one Mo vacancy", "activation_energy_eV": {"r²SCAN": 4.57, "PBEsol": 4.31, "RPBE": 4.05}}, "along [010]": {"carried_in_r²SCAN_by": "Re in place of Mo, with one Mo vacancy", "activation_energy_eV": {"r²SCAN": 3.21, "PBEsol": 3.12, "RPBE": 2.9}}, "along [-100]": {"carried_in_r²SCAN_by": "Re in place of Mo, with one Mo vacancy", "activation_energy_eV": {"r²SCAN": 3.21, "PBEsol": 3.12, "RPBE": 2.9}}, "segregation_energy_eV_negative_if_bound": {"r²SCAN": -0.74, "PBEsol": -0.65, "RPBE": -0.66}, "easiest_top_over_the_lowest_state_in_the_perfect_crystal_eV": {"r²SCAN": 2.48, "PBEsol": 2.47, "RPBE": 2.24}, "easiest_direction_less_the_perfect_crystal_eV": {"r²SCAN": -1.36, "PBEsol": -1.19, "RPBE": -1.15}, "agreement": "The methods agree on the sign. In r²SCAN, PBEsol and RPBE the activation energy is lower along the interface. They span 0.21 eV, or 15% of the largest.", "with_the_segregation_energy_counted": {"about": "That difference plus the segregation energy is the change in the activation energy of the flux of Re, while it's dilute and in equilibrium with the perfect crystal. A strongly bound one soon fills its sites, and then gains less.", "easiest_direction_less_the_perfect_crystal_eV": {"r²SCAN": -2.1, "PBEsol": -1.84, "RPBE": -1.81}, "agreement": "The methods agree on the sign. In r²SCAN, PBEsol and RPBE that flux has a lower activation energy along the interface. They span 0.29 eV, or 14% of the largest."}, "log10_rates": {"about": "The common logarithm of (kT/h) exp(−E/kT), per second, with that activation energy as E. The prefactor is assumed, and entropies and correlation are left out, so it may be off by a few powers of ten.", "at_100_C": {"easiest direction": {"r²SCAN": -30.5, "PBEsol": -29.2, "RPBE": -26.3, "spread": 4.2}, "perfect crystal": {"r²SCAN": -48.8, "PBEsol": -45.3, "RPBE": -41.8, "spread": 7.0}}, "at_400_C": {"easiest direction": {"r²SCAN": -10.9, "PBEsol": -10.2, "RPBE": -8.6, "spread": 2.3}, "perfect crystal": {"r²SCAN": -21.1, "PBEsol": -19.1, "RPBE": -17.2, "spread": 3.9}}}}, "structures": {"of": "Re in place of Mo, with one Mo vacancy, at the interface, relaxed in r²SCAN", "cell_A": [[6.3013, 6.3013, 0.0], [-6.3013, 6.3013, 0.0], [-0.3913, -0.3913, 23.6406]], "interface_at_z_A": 11.82, "symbols": "Ti N Ti N Ti N Ti N Ti N Ti N Ti N Ti N Ti N Mo Mo Mo Mo Mo Mo Mo Mo Ti N Ti N Ti N Ti N Ti N Ti N Ti N Ti N Ti N Ti N Ti N Ti N Ti N Ti N Ti N Ti N Ti N Ti N Ti N Ti N Ti N Ti N Ti N Ti N Ti N Ti N Ti N Mo Mo Mo Mo Mo Mo Mo Mo Mo Mo Mo Mo Mo Mo Mo Mo Mo Mo Mo Mo Mo Mo Mo Mo Mo Mo Mo Mo Mo Mo Mo Mo Mo Mo Mo Mo Mo Mo Mo Mo Mo Mo Mo Mo Mo Mo Mo Mo Mo Mo Mo Mo Mo Mo Mo Mo Mo Mo Mo Mo Mo Mo Mo Mo Re", "lowest_form_A": [[6.43, -4.07, 19.22], [6.33, -6.25, 19.46], [2.11, 0.07, 19.35], [2.19, -2.01, 19.34], [4.27, -2.09, 19.35], [4.25, -4.17, 19.46], [10.57, 0.07, 19.35], [10.54, -2.02, 19.36], [6.41, 4.2, 19.25], [6.34, 2.15, 19.35], [8.4, 2.21, 19.25], [8.48, 0.04, 19.36], [8.42, -2.08, 19.26], [2.19, 2.15, 19.35], [4.27, 2.18, 19.27], [4.27, 0.07, 19.15], [6.38, 0.07, 19.27], [6.35, -2.0, 19.35], [5.86, 5.15, 21.56], [5.78, -4.72, 21.58], [9.35, 1.66, 21.56], [2.71, -1.48, 21.5], [2.71, 1.81, 21.5], [9.28, -1.22, 21.51], [6.01, -1.49, 21.5], [6.02, 1.83, 21.51], [6.36, 2.16, 12.56], [6.38, 0.04, 12.8], [8.47, 0.06, 12.93], [8.48, -2.02, 12.96], [4.26, 4.27, 12.92], [4.24, 2.18, 12.8], [4.32, 0.12, 12.96], [4.27, -2.05, 13.01], [6.41, -2.08, 12.97], [6.36, -4.14, 12.84], [8.41, -4.09, 12.97], [2.15, 0.07, 13.01], [2.09, -2.11, 12.97], [8.48, 2.14, 12.82], [4.3, -4.19, 12.97], [10.56, 0.06, 13.01], [6.31, -6.2, 12.97], [6.34, 4.29, 12.82], [6.37, 0.08, 15.01], [6.36, -2.03, 15.05], [8.47, -2.03, 15.07], [2.17, 2.16, 15.05], [4.28, 2.17, 15.01], [4.26, 0.06, 15.02], [4.26, -2.04, 15.02], [4.25, -4.14, 15.07], [6.36, -4.14, 15.08], [0.06, 0.05, 15.07], [2.16, 0.06, 15.02], [2.16, -2.04, 15.04], [8.44, 2.16, 15.04], [8.46, 0.06, 15.03], [10.55, 0.05, 15.08], [10.56, -2.04, 15.03], [6.36, 4.24, 15.04], [6.36, 2.16, 15.01], [6.34, -2.02, 17.18], [6.36, -4.14, 17.18], [2.18, 2.14, 17.18], [2.15, 0.06, 17.2], [4.25, 0.05, 17.18], [4.26, -2.05, 17.2], [4.25, -4.16, 17.23], [10.56, 0.07, 17.23], [6.34, -6.24, 17.23], [6.36, 4.26, 17.17], [2.18, -2.02, 17.17], [8.46, 2.16, 17.17], [8.48, 0.06, 17.2], [8.46, -2.04, 17.18], [10.56, -2.01, 17.2], [4.26, 2.17, 17.17], [6.35, 2.15, 17.19], [6.37, 0.06, 17.17], [1.26, 0.19, 23.04], [7.54, -2.96, 23.01], [4.39, -2.94, 23.04], [4.39, 0.19, 22.96], [4.39, 3.33, 23.0], [10.68, 0.19, 23.2], [7.52, 0.2, 23.0], [7.53, 3.34, 23.02], [3.22, 2.16, 0.99], [9.49, -1.0, 0.99], [6.36, -0.98, 0.99], [6.35, 2.15, 0.99], [6.36, 5.3, 1.01], [6.37, -4.13, 1.01], [9.49, 2.17, 1.01], [3.21, -0.98, 1.0], [4.78, 3.73, 2.54], [11.08, 0.58, 2.62], [7.92, 0.58, 2.54], [7.93, 3.73, 2.57], [1.64, 0.58, 2.56], [7.93, -2.57, 2.57], [4.78, -2.56, 2.56], [4.78, 0.58, 2.54], [9.5, 2.16, 4.17], [3.2, -0.99, 4.16], [6.36, 5.3, 4.17], [6.36, -4.14, 4.16], [6.35, -0.99, 4.16], [6.35, 2.16, 4.15], [3.21, 2.15, 4.16], [9.5, -1.0, 4.15], [4.77, -2.56, 5.72], [4.77, 0.57, 5.74], [1.64, 0.57, 5.71], [7.93, -2.57, 5.75], [7.93, 0.58, 5.71], [7.94, 3.74, 5.75], [4.78, 3.74, 5.71], [11.08, 0.58, 5.77], [6.38, -0.99, 7.33], [6.35, 2.16, 7.27], [3.21, 2.18, 7.33], [9.5, -1.0, 7.31], [9.5, 2.13, 7.33], [3.2, -0.99, 7.35], [6.33, 5.31, 7.34], [6.35, -4.15, 7.3], [7.94, 0.56, 8.82], [8.01, 3.81, 8.97], [4.76, 3.74, 8.82], [11.06, 0.56, 9.02], [4.9, -2.69, 8.77], [4.71, 0.51, 8.97], [1.51, 0.71, 8.77], [7.94, -2.56, 9.0], [9.17, 2.09, 10.61], [2.27, -0.07, 11.01], [6.3, 4.98, 10.6], [6.34, -4.15, 10.55], [6.42, -0.63, 10.62], [3.56, 2.22, 10.61], [4.13, -1.93, 11.01], [9.45, -1.05, 10.42], [6.36, 2.17, 10.08]], "top_of_the_easiest_route_A": [[6.43, -4.07, 19.22], [6.33, -6.25, 19.46], [2.11, 0.07, 19.35], [2.19, -2.01, 19.34], [4.27, -2.09, 19.35], [4.25, -4.17, 19.46], [10.57, 0.07, 19.35], [10.54, -2.02, 19.36], [6.41, 4.2, 19.25], [6.34, 2.15, 19.35], [8.4, 2.21, 19.25], [8.48, 0.04, 19.36], [8.42, -2.08, 19.26], [2.19, 2.15, 19.35], [4.27, 2.18, 19.27], [4.27, 0.07, 19.15], [6.38, 0.07, 19.27], [6.35, -2.0, 19.35], [5.86, 5.15, 21.56], [5.78, -4.72, 21.58], [9.35, 1.66, 21.56], [2.71, -1.48, 21.5], [2.71, 1.81, 21.5], [9.28, -1.22, 21.51], [6.01, -1.49, 21.5], [6.02, 1.83, 21.51], [6.29, 2.07, 12.88], [6.3, -0.03, 12.79], [8.34, 0.1, 12.99], [8.44, -2.08, 13.01], [4.33, 4.22, 12.94], [4.21, 2.11, 12.82], [4.28, -0.01, 12.93], [4.21, -2.17, 12.91], [6.3, -2.14, 12.93], [6.36, -4.2, 12.9], [8.43, -4.2, 12.94], [2.17, -0.02, 12.94], [2.05, -2.18, 12.94], [8.4, 2.1, 13.03], [4.24, -4.23, 13.01], [10.54, 0.03, 13.0], [6.37, -6.25, 12.91], [6.34, 4.24, 12.8], [6.33, 0.01, 15.02], [6.33, -2.08, 15.04], [8.44, -2.08, 15.03], [2.15, 2.12, 15.05], [4.24, 2.13, 15.02], [4.23, 0.01, 15.01], [4.22, -2.09, 15.02], [4.24, -4.18, 15.1], [6.36, -4.18, 15.1], [0.04, 0.02, 15.06], [2.15, 0.01, 15.0], [2.13, -2.08, 15.04], [8.41, 2.13, 15.1], [8.43, 0.02, 15.07], [10.54, 0.02, 15.05], [10.54, -2.07, 15.04], [6.34, 4.22, 15.06], [6.32, 2.13, 15.02], [6.33, -2.04, 17.18], [6.35, -4.16, 17.18], [2.17, 2.12, 17.18], [2.14, 0.04, 17.19], [4.24, 0.03, 17.18], [4.25, -2.07, 17.19], [4.25, -4.18, 17.24], [10.56, 0.05, 17.22], [6.33, -6.26, 17.24], [6.35, 4.25, 17.18], [2.17, -2.03, 17.18], [8.45, 2.14, 17.2], [8.48, 0.04, 17.21], [8.45, -2.06, 17.18], [10.55, -2.03, 17.2], [4.25, 2.15, 17.17], [6.33, 2.13, 17.17], [6.35, 0.04, 17.17], [1.28, 0.22, 23.03], [7.57, -2.92, 23.0], [4.41, -2.91, 23.04], [4.41, 0.22, 22.95], [4.41, 3.35, 23.0], [10.7, 0.21, 23.19], [7.54, 0.23, 23.0], [7.55, 3.36, 23.01], [3.25, 2.22, 0.98], [9.53, -0.95, 1.0], [6.39, -0.92, 0.98], [6.38, 2.21, 0.99], [6.4, 5.35, 1.01], [6.4, -4.07, 1.0], [9.52, 2.22, 1.01], [3.25, -0.93, 0.99], [4.83, 3.81, 2.55], [11.13, 0.66, 2.6], [7.97, 0.66, 2.56], [7.98, 3.81, 2.56], [1.68, 0.66, 2.54], [7.98, -2.49, 2.54], [4.83, -2.48, 2.55], [4.83, 0.67, 2.52], [9.57, 2.27, 4.17], [3.27, -0.88, 4.15], [6.42, 5.4, 4.16], [6.42, -4.04, 4.14], [6.42, -0.88, 4.14], [6.43, 2.27, 4.16], [3.28, 2.27, 4.15], [9.57, -0.88, 4.17], [4.86, -2.43, 5.69], [4.86, 0.72, 5.71], [1.7, 0.7, 5.69], [8.02, -2.43, 5.69], [8.03, 0.72, 5.76], [8.01, 3.86, 5.74], [4.85, 3.87, 5.74], [11.15, 0.71, 5.73], [6.46, -0.78, 7.29], [6.46, 2.32, 7.32], [3.33, 2.31, 7.3], [9.59, -0.83, 7.36], [9.59, 2.35, 7.32], [3.29, -0.81, 7.3], [6.43, 5.43, 7.32], [6.45, -3.99, 7.24], [8.14, 0.67, 9.07], [8.2, 3.95, 8.95], [4.79, 3.92, 8.94], [11.26, 0.9, 8.79], [4.98, -2.28, 8.8], [4.89, 0.75, 8.86], [1.66, 0.8, 8.77], [7.9, -2.54, 8.75], [2.5, -0.2, 10.9], [6.38, 5.21, 10.44], [6.5, -4.11, 10.63], [6.29, -0.64, 10.56], [6.65, 2.38, 10.16], [3.65, 2.16, 10.64], [10.35, 0.1, 10.95], [8.61, -1.86, 11.01], [10.14, 3.45, 10.82]]}, "run_times": ["search for forms and paths on the learned potential PET-MAD, 24 runs (127 to 147 atoms): 2 to 3,025 s each on 8 vCPUs (AMD EPYC, Intel Xeon).", "search for forms and paths on the learned potential PET-MAD, 2 runs (145 to 147 atoms): 4,465 to 6,739 s each on 16 vCPUs (AMD EPYC).", "force constants on the learned potential PET-MAD, from which DFT's optimiser starts, 20 runs (145 to 147 atoms): 36 to 337 s each on 8 vCPUs (AMD EPYC, Intel Xeon).", "r²SCAN relaxations of forms, paths and saddles in the DFT code, 24 runs (145 to 147 atoms): 18 to 412 s each on one H100.", "r²SCAN single point, with a search for lower electronic states, in the DFT code, 18 runs (127 to 147 atoms): 37 to 68 s each on one H100.", "PBEsol stresses of the perfect crystal, for its lattice, in the DFT code (1 atoms): 5 s on 16 vCPUs (AMD EPYC).", "PBEsol single point, with a search for lower electronic states, in the DFT code, 13 runs (127 to 147 atoms): 25 to 57 s each on one H100.", "RPBE stresses of the perfect crystal, for its lattice, in the DFT code (1 atoms): 4 s on 16 vCPUs (AMD EPYC).", "RPBE single point, with a search for lower electronic states, in the DFT code, 13 runs (127 to 147 atoms): 21 to 39 s each on one H100.", "r²SCAN single point, with a search for lower electronic states, in the DFT code (146 atoms): 46 s on one H200.", "PBEsol single point, with a search for lower electronic states, in the DFT code (146 atoms): 37 s on one H200.", "RPBE single point, with a search for lower electronic states, in the DFT code (146 atoms): 33 s on one H200.", "r²SCAN relaxations of forms, paths and saddles in the DFT code, 4 runs (127 to 128 atoms): 371 to 1,207 s each on 8 vCPUs (AMD EPYC 9755).", "r²SCAN single point, with a search for lower electronic states, in the DFT code (128 atoms): 387 s on 16 vCPUs (AMD EPYC).", "PBEsol single point, with a search for lower electronic states, in the DFT code (128 atoms): 217 s on 16 vCPUs (AMD EPYC).", "RPBE single point, with a search for lower electronic states, in the DFT code (128 atoms): 160 s on 16 vCPUs (AMD EPYC)."]}